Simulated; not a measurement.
{"formula": "Mg13Rh", "space_group": "C2/m", "property": "orbital make-up of the electronic states", "method": {"name": "r²SCAN, with Löwdin's projections of the states", "program": "our DFT code", "known_error": "In our tests on 61 crystals, our DFT code and VASP agreed within 0.05 eV on a centre and 1 point on a share nine times in ten, but another choice of orbitals often changes a share by 10 to 60% of itself, and typically moves a centre by 0.1 eV, or by 0.3 for an early metal's d and 0.7 for a metal's p."}, "notes": ["Our DFT code projects the states on free atoms' orbitals, made orthogonal by Löwdin's method, and our own script averages over energy, so counts and shares are approximate.", "A shell's centre is the mean energy of the middle 80% of its filled states, over all its element's atoms, and its marks are the means around their 10% and 90% points. Its count includes its share of the bonds, so a formally empty shell has one too.", "Energies are from the Fermi level, and states are counted down to −12 eV. A shell may have gaps between its marks, so its centre is a mean and needn't be a level. Weight in a distant band can pull a mark far out, and the centre too.", "Densities of states are of both spins, and are converged to about 5%, except beside narrow peaks and in dips. Those at the Fermi level are averaged over about 0.1 eV, so beside a steep edge they take in its tail."], "caution": "Some of these results are doubtful; see the notes after them.", "values": {"filled_shells": {"Rh 4d": {"electrons_per_atom": 9.0, "centre_eV": -2.33, "lower_mark_eV": -3.3, "upper_mark_eV": -1.3}}, "states_at_the_fermi_level_per_eV_per_atom": 0.3, "mean_states_per_eV_per_atom_in_ranges_from_the_fermi_level": {"−1.5 to 0 eV": 0.41, "−0.3 to 0 eV": 0.28, "0 to 0.3 eV": 0.34, "0 to 1.5 eV": 0.37}, "shares_at_the_fermi_level_percent": {"Rh 4d": 7, "the rest": 93}, "states_at_the_fermi_level_per_eV_per_atom_of_its_element": {"Rh 4d": 0.29}}, "structure": {"cell": {"a": 12.338, "b": 8.681, "c": 5.651, "beta": 101.74}, "sites": [["Mg", "2a", 0, 0, 0], ["Mg", "4i", 0.2166, 0, 0.3727], ["Mg", "4i", 0.3865, 0, 0.0811], ["Mg", "8j", 0.0763, 0.2882, 0.3164], ["Mg", "8j", 0.1716, 0.1715, 0.8046], ["Rh", "2c", 0, 0, 0.5]], "relaxed_in": "r²SCAN", "starting_structure": "a guess, made by putting other elements into another crystal's structure, and relaxing or resizing it with learned potentials"}, "ground_state": {"method": "r²SCAN", "program": "our DFT code", "energy_above_hull_meV_per_atom": 7, "magnetic_order": "none"}, "notes_on_the_results": {"notes": ["Within 1.5 eV of the Fermi level the density of states, per eV and atom and averaged over about 0.1 eV, is highest (0.53) at −1.25 eV. Within 1.5 eV of the Fermi level it is lowest (0.27) at −0.10 eV.", "The rest of the states lies in shells that aren't named, such as most elements' outer s, or in no orbital, as between the atoms. At the Fermi level it is so large that the named shells are a poor description. Most metals' empty p shells aren't projected on, so their neighbours' counts and shares take in part of that weight."]}, "run_times": {"this_property": ["Our DFT code, r²SCAN single point with density of states (14 atoms, 175 k-points, 1,200-point k-mesh for the density of states): 41 s on 16 vCPUs (AMD EPYC)."]}}